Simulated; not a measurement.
{"series": "Adsorption of the β-diketones on 4H-SiC(0001), with one OH on each top Si atom", "what_changes": "the end groups", "about": "These values are gathered from the members' own records, and the series may have further members that aren't given here. A pair of members is compared in the methods that have both. The methods disagree on it if two put it in opposite orders, each by more than any stated margin, and it's otherwise too close to tell if one is within that margin. Signs are counted likewise. A percentage is null where the mean size is within the margin. Agreement between methods doesn't show that they're right.", "quantities": [{"quantity": "adsorption energy, in eV", "methods_and_checks": ["Plane-wave PAW DFT, with one adsorbate in a periodic slab's cell. A learned potential proposed the poses, r²SCAN+rVV10 relaxed the best, and the other functionals took its lowest structure, which they relaxed again on metals and left as it was elsewhere, so another form may be lower in them. Each value is for the lowest structure found in which the adsorbate stays whole, counted from the clean slab and the free adsorbate, and is negative for binding. A member that reacted in every start, or in effect in its lowest structure, is missing. Reactions weren't searched for and no barrier was calculated, so a member with no remark on a lower product may be only metastable too. Members can also differ in their cell, as each one's coverage shows, and unlike surfaces in their slab's thickness and in how fully they're ended."], "members": [{"member": "Hacac", "note": "1.0 per nm²; hydrogen-bonded; its class is unchecked against measurements", "r²SCAN+rVV10": -0.64, "rev-vdW-DF2": -0.53, "RPBE-D3": -0.52, "HSE06-D3": -0.6, "ωB97M-V": -0.69}, {"member": "Hhfac", "note": "1.0 per nm²; no bond to the surface; its class is unchecked against measurements", "r²SCAN+rVV10": -0.71, "rev-vdW-DF2": -0.53, "RPBE-D3": -0.46, "HSE06-D3": -0.53, "ωB97M-V": -0.72}, {"member": "Hthd", "note": "0.6 per nm²; hydrogen-bonded; its class is unchecked against measurements", "r²SCAN+rVV10": -0.77, "rev-vdW-DF2": -0.65, "RPBE-D3": -0.66, "HSE06-D3": -0.72, "ωB97M-V": -0.83}], "agreement": {"margin": 0.05, "all methods": {"on_each_member's_sign": {"agree": 3, "disagree": 0}, "on_each_pair's_order": {"agree": 2, "disagree": 1}}, "rev-vdW-DF2 against r²SCAN+rVV10": {"on_each_member's_sign": {"agree": 3, "disagree": 0}, "on_each_pair's_order": {"agree": 2, "disagree": 0, "too_close_to_tell": 1}, "mean_difference": 0.137, "mean_absolute_difference_as_percent_of_the_mean_size": 19.3, "mean_absolute_difference_in_changes_between_members_as_percent_of_their_mean_size": 53.8}, "RPBE-D3 against r²SCAN+rVV10": {"on_each_member's_sign": {"agree": 3, "disagree": 0}, "on_each_pair's_order": {"agree": 2, "disagree": 1}, "mean_difference": 0.16, "mean_absolute_difference_as_percent_of_the_mean_size": 22.6, "mean_absolute_difference_in_changes_between_members_as_percent_of_their_mean_size": 107.7}, "HSE06-D3 against r²SCAN+rVV10": {"on_each_member's_sign": {"agree": 3, "disagree": 0}, "on_each_pair's_order": {"agree": 2, "disagree": 1}, "mean_difference": 0.09, "mean_absolute_difference_as_percent_of_the_mean_size": 12.7, "mean_absolute_difference_in_changes_between_members_as_percent_of_their_mean_size": 107.7}, "ωB97M-V against r²SCAN+rVV10": {"on_each_member's_sign": {"agree": 3, "disagree": 0}, "on_each_pair's_order": {"agree": 2, "disagree": 0, "too_close_to_tell": 1}, "mean_difference": -0.04, "mean_absolute_difference_as_percent_of_the_mean_size": 5.7, "mean_absolute_difference_in_changes_between_members_as_percent_of_their_mean_size": 38.5}}}]}